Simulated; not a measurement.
{"formula": "TaNiPt4", "space_group": "Cmmm", "property": "orbital make-up of the electronic states", "method": {"name": "r²SCAN, with Löwdin's projections of the states", "program": "our DFT code", "known_error": "In our tests on 61 crystals, our DFT code and VASP agreed within 0.05 eV on a centre and 1 point on a share nine times in ten, but another choice of orbitals often changes a share by 10 to 60% of itself, and typically moves a centre by 0.1 eV, or by 0.3 for an early metal's d and 0.7 for a metal's p."}, "notes": ["Our DFT code projects the states on free atoms' orbitals, made orthogonal by Löwdin's method, and our own script averages over energy, so counts and shares are approximate.", "A shell's centre is the mean energy of the middle 80% of its filled states, over all its element's atoms, and its marks are the means around their 10% and 90% points. Its count includes its share of the bonds, so a formally empty shell has one too.", "Energies are from the Fermi level, and states are counted down to −12 eV, or −17 for Ta 5d. A shell may have gaps between its marks, so its centre is a mean and needn't be a level. Weight in a distant band can pull a mark far out, and the centre too.", "Densities of states are of both spins, and are converged to about 5%, except beside narrow peaks and in dips. Those at the Fermi level are averaged over about 0.1 eV, so beside a steep edge they take in its tail.", "The rest of the states lies in shells that aren't named, such as most elements' outer s, or in no orbital, as between the atoms. Most metals' empty p shells aren't projected on, so their neighbours' counts and shares take in part of that weight.", "These states are calculated without spin–orbit coupling, which would split Pt 5d and Ta 5d."], "values": {"filled_shells": {"Ta 5d": {"electrons_per_atom": 3.8, "centre_eV": -4.08, "lower_mark_eV": -6.5, "upper_mark_eV": -1.3}, "Ni 3d": {"electrons_per_atom": 8.8, "centre_eV": -1.73, "lower_mark_eV": -4.0, "upper_mark_eV": -0.4}, "Pt 5d": {"electrons_per_atom": 8.9, "centre_eV": -3.78, "lower_mark_eV": -6.2, "upper_mark_eV": -1.2}}, "states_at_the_fermi_level_per_eV_per_atom": 0.68, "mean_states_per_eV_per_atom_in_ranges_from_the_fermi_level": {"−1.5 to 0 eV": 1.03, "−0.3 to 0 eV": 0.88, "0 to 0.3 eV": 0.57, "0 to 1.5 eV": 0.52}, "shares_at_the_fermi_level_percent": {"Pt 5d": 47, "Ni 3d": 28, "Ta 5d": 11, "the rest": 14}, "states_at_the_fermi_level_per_eV_per_atom_of_its_element": {"Ta 5d": 0.44, "Ni 3d": 1.13, "Pt 5d": 0.49}}, "structure": {"cell": {"a": 3.883, "b": 11.737, "c": 3.901}, "sites": [["Ta", "2a", 0, 0, 0], ["Ni", "2c", 0.5, 0, 0.5], ["Pt", "4i", 0, 0.3453, 0], ["Pt", "4j", 0, 0.1607, 0.5]], "relaxed_in": "r²SCAN", "starting_structure": "a guess, made by putting other elements into another crystal's structure, and relaxing or resizing it with learned potentials"}, "ground_state": {"method": "r²SCAN", "program": "our DFT code", "energy_above_hull_meV_per_atom": 0, "magnetic_order": "none"}, "notes_on_the_results": {"notes": ["Within 1.5 eV of the Fermi level the density of states, per eV and atom and averaged over about 0.1 eV, is highest (1.61) at the lower end of that range. Within 1.5 eV of the Fermi level it is lowest (0.22) at +0.65 eV."]}, "run_times": {"this_property": ["Our DFT code, r²SCAN single point with density of states (6 atoms, 900 k-points, 5,508-point k-mesh for the density of states): 28 s on 16 vCPUs (AMD EPYC)."]}}